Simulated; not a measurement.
{"film": "amorphous In–Ga–Zn oxide (In:Ga:Zn = 4:1:1)", "defect": "one added Cl", "series": "Added Cl atoms in amorphous In–Ga–Zn oxide (In:Ga:Zn = 4:1:1), from site to site", "method": "Plane-wave PAW DFT in our DFT code, at the one k-point (¼, ¼, ¼) and at the film's own fixed lattice. r²SCAN found the structures, with the middle of a smooth cutoff at 330 eV in the searches and then at 540 eV. HSE06, DD-PBE0 and HISS are single points at those structures, at 510 eV. DD-PBE0 has 1/ε∞ = 0.257 of exact exchange, by the film's calculated ε∞, and HISS is a double range-separated hybrid. An even number of electrons was relaxed without spin, and then tested for a lower magnetic state in r²SCAN, but not in the hybrids. \"HSE06, relaxed\" is no single point, but has each structure converged again in HSE06. At each charge DFT relaxed starting structures about the site. Where a first round of those gave a form of the wanted sort, with an even number of electrons, a learned potential proposed more. The lowest form of that sort was taken, which needn't be the lowest in the cell. Where hops were searched, it then settled, step by step, into any lower minimum that it reaches with its charge kept, either over less than 0.2 eV or, if that minimum is no hop away, by a way no higher than its lowest hop. The film wasn't annealed about it. Only the ion Cl⁻ was searched, between the film's atoms or in the place of an O that it pushes out. The first starts lay within about 3.5 Å of the chosen O, and were followed wherever they relaxed to. A hop moves the defect by over 1.5 Å, or changes which anions are bonded to each other. It keeps its charge all the way, and in r²SCAN has a barrier back of at least 0.15 eV. Ways on which the charge leaves for a band weren't aimed at, and don't count. A move of under 2.5 Å counts only if the ion both loses a metal and gains one. Changing places with an O was hardly searched. A hop may only cross the void that it's in, and leaving that can take several times as much, so the lowest doesn't show how mobile it is. A hop's barrier is r²SCAN's highest saddle over the start, with no zero-point energy or correction for images. Where it has several, those within 0.1 eV of that one were tested too, and some lower ones, as where its prefactor is large. Its rate adds the waiting time over any of them that lengthens the wait by a quarter or more in some method. An untested one may still be the slowest. A rate is along that one way, and counts no time in any minimum but the start. A hop's end may fall further. A single hop may be undone, so these aren't the activation energies of diffusion. Climbing-image nudged elastic bands (NEBs) ran towards the likeliest neighbouring minima. A saddle was sought at each hump, and any that converged was relaxed down both sides, until saddles, or NEBs with no hump, joined the two ends, or a few rounds had run. The lowest hops found are given, with each sort of end in turn. Rates are from harmonic transition-state theory with quantum modes and no thermal expansion, times Skodje and Truhlar's tunnelling factor for a parabolic barrier. A prefactor is one saddle's rate divided by exp(−barrier/kT), so it includes the zero-point energy, which the barrier leaves out. Every method's rate has r²SCAN's prefactor, in which any other mode within 15 cm⁻¹ of zero counts as 15. The modes are the whole cell's, at the lower cutoff. Structures and charges are r²SCAN's. A way that was still unjoined after a few rounds of NEBs was dropped, unless those put it under every joined hop, in which case more were run. In, Ga and Zn count as bonded to O, F or N within 2.65, 2.35 and 2.5 Å, and to Cl within 0.35 more. Two anions are bonded within 2.1 Å, or 2.3 with Cl. A metal's count of O leaves out an added O₂. Its bond to O is broken or made if it passes that length by 0.15 Å on both sides.", "film's_making": "The film is modelled by 7 cubic, periodic and stoichiometric cells of 174 atoms, with no surface and no hydrogen of their own. A learned potential cooled each from a melt, at 10 K/ps from 1,900 to 700 K, at no pressure. 1 more of this film's cells was dropped for beginning to crystallise. r²SCAN relaxed the cells to zero pressure, though a cube keeps a shear stress of about 1 GPa, and aged them: it put a vacancy (neutral, and +2) or a proton at each O, or a hydride beside each metal atom, relaxed, undid that and relaxed again, and kept any form that was over 0.04 eV lower with no O–O or metal–metal bond. A wider search can still find lower ones. A sputtered or ALD film isn't made so, and its structure may differ.", "known_errors": "At 14 sites of seven such defects in two compositions, r²SCAN's search was repeated with about twice the starts and paths. Two, of F and Cl in an O's place, found lower starts and hadn't ended. Of the others' 14 lowest barriers, eight stayed within 0.05 eV, and six fell, by 3 to 23%, so a lower hop is often missed. Converged again in cells four times as large, in r²SCAN at the lower cutoff, 13 barriers moved by 0.06 eV (root mean square; 4% of their mean), and one of them by about 20%. Another, which moves 26 atoms, didn't converge there. At the same structures, 94 r²SCAN barriers, none of them O₂'s, differed in VASP by 0.05 eV (root mean square; 4% of their mean), and the oxide ion's by 9%. Against the RPA at the same structures, 131 barriers of F, Cl, N₂ and the oxide ion differed by 8% in r²SCAN, 4% in HSE06, 5% in DD-PBE0 and 14% in HISS (root mean squares, over their mean of 1.3 eV). These defects' prefactors weren't tested, and nor was the harmonic approximation.", "lab_check": "We know of no measured barrier or rate that is surely this defect's, so these values are unchecked.", "cell": {"atoms": "In48 Ga12 Zn12 O102", "side_Å": 13.23, "film's_density_g/cm³": 6.37}, "site": "cell 2, site 171, an O that was chosen at random, apart from its cell's others", "charges": [{"charge": "−1", "start": {"it_is": "a chloride ion", "its_anions": [{"atom": "Cl", "its_metals_(and_how_many_O_each_has)": "In at 2.60 Å (5 O), In at 2.77 Å (5 O), In at 2.85 Å (5 O), In at 2.87 Å (5 O)", "Bader_charge_e": -0.71}]}, "search": "63 relaxations at neighbouring places, 50 NEBs and 33 saddles, some of which may be the same", "hops": [{"hop": "Cl moves to another place", "its_move_Å": 3.46, "its_metals": {"kept": "In", "lost": "In3", "gained": "InZn"}, "saddles_on_the_way": 3, "film's_change": {"furthest_move": "Cl by 3.46 Å", "move_over_0.5_Å": "1 Cl, 14 O, 3 In and 4 Zn", "bonds_broken": "6 In–O, 1 Ga–O and 3 Zn–O", "bonds_made": "7 In–O, 1 Ga–O and 3 Zn–O"}, "saddle": {"its_unstable_mode_moves_most": "O", "its_anions": [{"atom": "Cl", "its_metals_(and_how_many_O_each_has)": "Zn at 2.30 Å (4 O), In at 2.56 Å (5 O), In at 2.82 Å (5 O)", "Bader_charge_e": -0.63}], "moving_O's_metals": "In at 2.01 Å (5 O), In at 2.08 Å (5 O), In at 2.10 Å (6 O)", "atoms_within_3.5_Å_of_the_moving_O_xyz": "O 0.00 0.00 0.00; In -0.96 1.65 0.63; In -0.73 -1.49 -1.26; In 1.63 -0.66 1.16; O 0.24 0.79 2.42; O 0.74 -2.49 0.17; O 0.58 -0.32 -2.56; O 0.69 2.65 -0.21; In 1.67 1.31 -1.84; Cl -2.74 0.05 -0.86; O 2.86 -0.05 -0.45; Zn -0.88 -0.49 3.07; O -2.22 -2.59 -0.02", "imaginary_wavenumber_cm⁻¹": 62}, "end": {"it_is": "a chloride ion", "its_anions": [{"atom": "Cl", "its_metals_(and_how_many_O_each_has)": "Zn at 2.27 Å (4 O), In at 2.54 Å (5 O), In at 2.65 Å (5 O)", "Bader_charge_e": -0.61}]}, "end_over_the_start_eV": {"r²SCAN": 0.83, "HSE06": 0.7, "DD-PBE0": 0.71, "HISS": 0.73, "HSE06, relaxed": 0.71}, "barrier_eV": {"r²SCAN": 1.39, "HSE06": 1.2, "DD-PBE0": 1.2, "HISS": 1.08, "HSE06, relaxed": 1.2}, "barrier's_range_across_methods": {"eV": 0.31, "percent_of_their_mean": 25}, "zero-point_change_eV": 0.04, "rates": {"100 °C": {"prefactor_THz": 4.7, "log10_of_the_rate_per_second": {"r²SCAN": -6.1, "HSE06": -3.5, "DD-PBE0": -3.5, "HISS": -1.9, "HSE06, relaxed": -3.5}, "range_in_decades": 4.2}, "250 °C": {"prefactor_THz": 6.3, "log10_of_the_rate_per_second": {"r²SCAN": -0.6, "HSE06": 1.3, "DD-PBE0": 1.3, "HISS": 2.4, "HSE06, relaxed": 1.3}, "range_in_decades": 3.0}, "400 °C": {"prefactor_THz": 7.2, "log10_of_the_rate_per_second": {"r²SCAN": 2.5, "HSE06": 3.9, "DD-PBE0": 3.9, "HISS": 4.8, "HSE06, relaxed": 3.9}, "range_in_decades": 2.3}}, "notes": ["Much of the cell rearranges on the way, so its barrier and prefactor may depend strongly on the cell's size."]}, {"hop": "Cl moves to another place", "its_move_Å": 4.04, "its_metals": {"kept": "In", "lost": "In3", "gained": "Zn2"}, "saddles_on_the_way": 3, "film's_change": {"furthest_move": "Cl by 4.04 Å", "move_over_0.5_Å": "1 Cl, 17 O, 3 Zn and 2 In", "bonds_broken": "6 In–O and 4 Zn–O", "bonds_made": "4 In–O, 3 Ga–O and 2 Zn–O"}, "saddle": {"its_unstable_mode_moves_most": "Cl", "its_anions": [{"atom": "Cl", "its_metals_(and_how_many_O_each_has)": "Zn at 2.24 Å (3 O), In at 2.55 Å (4 O), In at 2.60 Å (5 O)", "Bader_charge_e": -0.65}], "atoms_within_3.5_Å_of_the_moving_Cl_xyz": "Cl 0.00 0.00 0.00; Zn 0.54 1.67 1.40; In 0.92 -2.36 -0.27; In -1.76 -0.52 -1.84; O -1.20 2.28 0.73; O 2.40 -1.19 0.47; O 0.15 -1.73 -2.15; O -2.70 -1.11 0.00; O 2.42 1.61 1.10; O -1.56 1.53 -2.28; In -2.80 0.65 1.37; O -1.41 -0.01 2.91; O -0.41 -3.14 1.19; In 3.33 0.31 -0.50", "imaginary_wavenumber_cm⁻¹": 72}, "end": {"it_is": "a chloride ion", "its_anions": [{"atom": "Cl", "its_metals_(and_how_many_O_each_has)": "Zn at 2.26 Å (3 O), Zn at 2.42 Å (3 O), In at 2.67 Å (4 O)", "Bader_charge_e": -0.64}]}, "end_over_the_start_eV": {"r²SCAN": 1.16, "HSE06": 1.05, "DD-PBE0": 1.06, "HISS": 1.12, "HSE06, relaxed": 1.06}, "barrier_eV": {"r²SCAN": 1.77, "HSE06": 1.74, "DD-PBE0": 1.76, "HISS": 1.93, "HSE06, relaxed": 1.74}, "barrier's_range_across_methods": {"eV": 0.19, "percent_of_their_mean": 11}, "zero-point_change_eV": -0.04, "rates": {"100 °C": {"prefactor_THz": 460.0, "log10_of_the_rate_per_second": {"r²SCAN": -9.2, "HSE06": -8.8, "DD-PBE0": -9.0, "HISS": -11.4, "HSE06, relaxed": -8.8}, "range_in_decades": 2.5}, "250 °C": {"prefactor_THz": 420.0, "log10_of_the_rate_per_second": {"r²SCAN": -2.4, "HSE06": -2.1, "DD-PBE0": -2.3, "HISS": -3.9, "HSE06, relaxed": -2.1}, "range_in_decades": 1.8}, "400 °C": {"prefactor_THz": 400.0, "log10_of_the_rate_per_second": {"r²SCAN": 1.4, "HSE06": 1.6, "DD-PBE0": 1.5, "HISS": 0.2, "HSE06, relaxed": 1.6}, "range_in_decades": 1.4}}, "notes": ["Much of the cell rearranges on the way, so its barrier and prefactor may depend strongly on the cell's size."]}], "barriers_of_the_other_hops_that_were_found,_in_r²SCAN_at_the_lower_cutoff_eV": [2.05, 2.47, 2.83, 2.83], "notes": ["While its hops were searched, it settled 0.47 eV under the first search's lowest form, in r²SCAN, and they start from there."]}], "note_on_the_runs": "A run of rough relaxations has up to four, with the time of all and the steps of the longest.", "run_times": ["rough r²SCAN relaxations of a search, in our DFT code, 18 runs (175 atoms): 186 to 1,946 s each on 4 vCPUs (AMD EPYC, AMD EPYC 9755, Intel Xeon).", "rough r²SCAN bands, with their saddles and descents, in our DFT code, 50 runs (175 atoms): 440 to 8,607 s each on 4 vCPUs (AMD EPYC, AMD EPYC 9755, Intel Xeon).", "r²SCAN saddle search and single point, in our DFT code, 2 runs (175 atoms): 399 to 449 s each on 8 vCPUs (AMD EPYC, Intel Xeon).", "single points in HSE06, DD-PBE0, HISS, with the search for lower states, in our DFT code, 4 runs (175 atoms): 41 to 65 s each on one H100.", "HSE06 saddle search and single point, in our DFT code, 2 runs (175 atoms): 32 to 41 s each on one H100.", "r²SCAN relaxation and single point, in our DFT code, 2 runs (175 atoms): 317 to 359 s each on 8 vCPUs (AMD EPYC, Intel Xeon).", "HSE06 relaxation and single point, in our DFT code, 2 runs (175 atoms): 24 to 32 s each on one H100.", "the whole cell's rough r²SCAN force constants, by finite differences, in our DFT code, 3 runs (175 atoms): 212 to 268 s each on one H100."]}